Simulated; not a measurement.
{"material": "Pm-3m SrTl(110) on Pnma SrSnO₃(001)", "family": "metals on semiconductors and insulators", "design": {"substrate": "SrSnO3", "film": "SrTl", "fit": 1}, "method": "One abrupt interface between two stoichiometric slabs in vacuum, at 0 K, with the film strained to the substrate. Indices are on the axes of each space group's standard setting. Each crystal was relaxed beforehand in r²SCAN+rVV10 in VASP. The learned potential PET-MAD ranked its faces and endings, and with D3 chose the arrangement, and but for magnetic metals and some other magnets set the film's thinning and inner displacements and each slab's far face, which DFT holds as they are. r²SCAN+rVV10 in our DFT code (PAW, 480 eV, dipole correction) relaxed up to 6 Å on each side of the interface, and the same atoms of each slab alone, for up to three pairs of endings. The values are those of the pair with the highest work of separation less the cost of its two cuts, which is the potential's less what the bare slabs gain in DFT. Band edges are those of the unstrained bulk crystals in HSE06, plus any spin–orbit shift from r²SCAN in VASP, lined up by the atoms' potentials in each slab's middle, and followed to the interface along any field there.", "check_against_measurements": {"summary": "The barriers were compared with published measurements on 249 pairs, whatever face was measured and with a pair's two barriers related by its measured gap, and were 0.45 eV off for electrons and 0.53 for holes (root mean square), with the largest misses on wide gaps. Their differences between two substrates under one metal beat predicting none, though for electrons only narrowly without the gaps of over 5 eV, but those between two metals on one substrate didn't: they were 0.44 eV off against 0.38, though 70% of those measured at 0.2 eV or more had the right sign. The works were compared with those of 62 pairs, mostly from liquid drops on ceramics or glass and then raised by 28% (the median by which the solid metals' calculated surface energies exceed their liquids' measured surface tensions), and were 0.76 J/m² too high on average, most of all on nitrides, SiC and diamond, and their differences were worse than predicting none (1.04 against 0.54 J/m²). The dipole is unchecked. Where two metals' barriers were calculated to differ by 0.65 eV or more, the measured difference was typically a third of that, so a ranking of metals is the calculation's, and may not hold in real contacts. The 25 electron barriers that were calculated at 0.6 eV or less, with 1.5 eV or more for holes, were 0.5 eV too low on average. About a fifth of the library was added after this comparison: most of its magnets, ordered alloys and semimetals, every crystal of over 24 atoms, and those with Pr, Nd or a noble gas. Eleven electron barriers with those metals, seven of them Cr's, were then 0.77 eV off, or 0.43 without Cr on BN, which was 2.2 eV too low. Three more were stopped unfinished.", "properties": {"electron barrier": {"bar": "missed, with an error in a change of substrate of 0.63 eV, against a bar of 0.40 and 1.31 for predicting no change", "least_change_taken_as_resolved": "0.65 eV"}, "hole barrier": {"bar": "missed, with an error in a change of substrate of 0.80 eV, against a bar of 0.40 and 1.71 for predicting no change", "least_change_taken_as_resolved": "0.8 eV"}}, "failed": {"a barrier's change between two metals on one substrate": "an error of 0.44 eV, against a bar of 0.40 and 0.38 for predicting no change", "work of separation": "an error in a change of 1.04 J/m², against a bar of 0.45 and 0.54 for predicting no change"}}, "known_limit": "Against measurements of liquid metals on crystals with a gap, this method's works of separation did worse than predicting no change. They are those of ideal, clean faces, and can be many times the measured ones, above all on diamond, SiC and nitrides.", "warnings": ["Nothing tests how far the two crystals would react in time, or whether this interface could be grown. Other faces, endings or oxygen contents can give very different values."], "substrate": {"formula": "SrSnO3", "space_group": "Pnma", "lattice_lengths_A": [5.719, 8.081, 5.718], "face": "(001)", "cells_in_the_ending": 1, "outer_planes_before_relaxing": "O₂, O at 0.9 Å, Sr₂Sn₂ at 1.2 Å, O at 1.6 Å", "on_the_relaxed_bare_face": "each element's outermost atom lies at a depth of 0.0 Å for O, 0.7 Å for Sr and 1.1 Å for Sn", "hse06_gap_eV": 3.57, "r2scan_rvv10_gap_without_spin_orbit_coupling_eV": 2.65, "spin_orbit_coupling_included": true, "bare_ionisation_energy_eV": 7.52, "bare_electron_affinity_eV": 3.94}, "film": {"formula": "SrTl", "space_group": "Pm-3m", "lattice_lengths_A": [4.033, 4.033, 4.033], "face": "(110)", "cells_in_the_ending": 1, "outer_planes_before_relaxing": "SrTl, SrTl at 2.9 Å", "on_the_relaxed_bare_face": "each element's outermost atom lies at a depth of 0.0 Å for Sr and 0.2 Å for Tl", "note": "The lattice lengths are the unstrained crystal's, and the bare levels the strained film's.", "bare_work_function_eV": 3.18}, "fit": "2 cells of SrTl(110) on 1 of SrSnO₃(001), with [1-10] along [100], in 46.2 Å² and 90 atoms; the film is strained by +0.3% and +0.2% in the plane and +0.0% along its normal", "values": {"electron_barrier_eV": 0.21, "hole_barrier_eV": 3.36, "work_of_separation_J_per_m2": 2.04, "shortest_distance_across_A": 2.47, "interface_dipole_eV": -0.98}, "standard_errors": {}, "definitions": {"electron_barrier_eV": "The substrate's conduction edge less the Fermi level.", "hole_barrier_eV": "The Fermi level less the substrate's valence edge.", "work_of_separation_J_per_m2": "The energy to part the interface into two relaxed slabs, with the film still strained.", "shortest_distance_across_A": "The shortest distance between an atom of the substrate and one of the film.", "interface_dipole_eV": "How far joining raises the film's levels against the substrate's, from where a common vacuum level puts them."}, "search": ["the learned potential PET-MAD, with D3's dispersion, relaxed 32 placings of 2 pairs of endings, and has a work of separation of 2.20 J/m² for this one", "SrSnO₃ ends, before relaxing and in one cell of its face, in O₂, O at 0.9 Å, Sr₂Sn₂ at 1.2 Å, O at 1.6 Å", "SrTl ends, before relaxing and in one cell of its face, in SrTl, SrTl at 2.9 Å"], "other_endings": ["in the same DFT with SrSnO₃ ending in O, O at 0.4 Å, O at 1.2 Å, Sr₂Sn₂ at 1.6 Å (the cut goes through a plane of O₂, and leaves it partly filled, with O), which ranks 0.16 J/m² behind: electron barrier 0.29 eV, hole barrier 3.28 eV, dipole −1.04 eV and work of separation 2.04 J/m², with a bare ionisation energy of 7.51 eV for SrSnO₃ and Sr–O nearest across (its joined cell's furthest atom, of O, moved 2.70 Å; less sure, for a rearranged joined cell and a rearranged bare slab)"], "bonding": "shortest distance across 2.47 Å (Sr–O, the film's atom first); contacts within 1.17 times their covalent radii and 0.7 Å of both atoms' shortest: Sr–O 10.8 per nm² at 2.47–2.57 Å, Tl–Sn 4.3 per nm² at 3.17 Å", "structure": {"cell_A": [[5.719, 0.0, 0.0], [0.0, 8.081, 0.0], [0.0, 0.0, 46.08]], "symbols": "O O O Sr Sn Sn Sr O O O O O O Sr Sn Sn Sr O O O O O O Sr Sn Sn Sr O O O O O O Sr Sn Sn Sr O O O O O O Sr Sn Sn Sr O O O O O O Sr Sn Sn Sr O O O O O O Sr Sn Sn Sr O O O Sr Tl Sr Tl Sr Tl Sr Tl Sr Tl Sr Tl Sr Tl Sr Tl Sr Tl Sr Tl", "substrate_atoms": 70, "positions_from_the_learned_potential_A": [[1.72, 8.01, 6.83], [1.72, 4.11, 6.83], [5.39, 2.02, 7.41], [2.87, 6.06, 7.75], [0.1, 3.99, 7.92], [0.1, 0.05, 7.92], [2.83, 2.02, 7.55], [5.43, 6.06, 8.01], [4.04, 0.22, 8.97], [4.05, 3.82, 8.97], [1.12, 0.26, 9.64], [1.12, 3.78, 9.64], [2.74, 6.06, 10.28], [5.52, 2.02, 10.73], [2.86, 4.04, 10.68], [2.86, 8.08, 10.68], [0.13, 6.06, 10.73], [2.98, 2.02, 11.07], [4.47, 7.8, 11.94], [4.47, 4.32, 11.94], [1.62, 7.8, 12.31], [1.62, 4.32, 12.31], [0.07, 2.02, 13.17], [3.01, 6.06, 13.52], [0.0, 4.04, 13.55], [0.0, 0.0, 13.55], [2.71, 2.02, 13.58], [5.65, 6.06, 13.93], [4.1, 0.28, 14.8], [4.1, 3.76, 14.8], [1.24, 0.28, 15.17], [1.24, 3.76, 15.17], [2.79, 6.06, 16.03], [5.57, 2.02, 16.38], [2.86, 4.04, 16.41], [2.86, 0.0, 16.41], [0.15, 6.06, 16.44], [2.93, 2.02, 16.79], [4.47, 7.8, 17.65], [4.47, 4.32, 17.65], [1.62, 7.8, 18.03], [1.62, 4.32, 18.03], [0.07, 2.02, 18.89], [3.01, 6.06, 19.24], [0.0, 4.04, 19.27], [0.0, 0.0, 19.27], [2.71, 2.02, 19.3], [5.65, 6.06, 19.65], [4.1, 0.28, 20.51], [4.1, 3.76, 20.51], [1.22, 0.26, 20.92], [1.22, 3.78, 20.92], [2.76, 6.06, 21.87], [5.58, 2.02, 22.11], [2.86, 4.03, 22.1], [2.86, 0.01, 22.1], [0.12, 6.06, 22.15], [2.96, 2.02, 22.43], [4.46, 7.81, 23.42], [4.46, 4.31, 23.42], [1.63, 7.95, 23.79], [1.63, 4.17, 23.79], [5.47, 2.02, 24.7], [2.99, 6.06, 24.72], [5.72, 4.03, 25.09], [5.72, 0.02, 25.08], [2.85, 2.03, 24.81], [5.64, 6.06, 25.34], [3.98, 0.07, 26.36], [3.98, 3.98, 26.36], [4.79, 2.02, 39.25], [1.93, 4.05, 39.04], [1.93, 2.03, 36.27], [4.8, 4.05, 36.43], [4.8, 2.03, 33.46], [1.94, 4.05, 33.46], [1.95, 2.03, 30.64], [4.82, 4.06, 30.7], [4.72, 2.02, 27.68], [1.78, 3.87, 27.72], [4.79, 6.06, 39.25], [1.93, 0.01, 39.04], [1.93, 6.07, 36.27], [4.8, 0.01, 36.43], [4.8, 6.07, 33.46], [1.94, 0.01, 33.46], [1.94, 6.07, 30.55], [4.82, 0.0, 30.7], [4.75, 6.06, 27.64], [1.79, 0.18, 27.72]], "relaxed_positions_A": [[1.72, 8.01, 6.83], [1.72, 4.11, 6.83], [5.39, 2.02, 7.41], [2.87, 6.06, 7.75], [0.1, 3.99, 7.92], [0.1, 0.05, 7.92], [2.83, 2.02, 7.55], [5.43, 6.06, 8.01], [4.04, 0.22, 8.97], [4.05, 3.82, 8.97], [1.12, 0.26, 9.64], [1.12, 3.78, 9.64], [2.74, 6.06, 10.28], [5.52, 2.02, 10.73], [2.86, 4.04, 10.68], [2.86, 8.08, 10.68], [0.13, 6.06, 10.73], [2.98, 2.02, 11.07], [4.47, 7.8, 11.94], [4.47, 4.32, 11.94], [1.62, 7.8, 12.31], [1.62, 4.32, 12.31], [0.07, 2.02, 13.17], [3.01, 6.06, 13.52], [0.0, 4.04, 13.55], [0.0, 0.0, 13.55], [2.71, 2.02, 13.58], [5.65, 6.06, 13.93], [4.1, 0.28, 14.8], [4.1, 3.76, 14.8], [1.24, 0.28, 15.17], [1.24, 3.76, 15.17], [2.79, 6.06, 16.03], [5.57, 2.02, 16.38], [2.86, 4.04, 16.41], [2.86, 0.0, 16.41], [0.15, 6.06, 16.44], [2.93, 2.02, 16.79], [4.47, 7.8, 17.65], [4.47, 4.32, 17.65], [1.62, 7.8, 18.03], [1.62, 4.32, 18.03], [0.07, 2.02, 18.89], [3.01, 6.06, 19.24], [0.0, 4.04, 19.27], [0.0, 0.0, 19.27], [2.71, 2.02, 19.3], [5.65, 6.06, 19.65], [4.1, 0.28, 20.51], [4.1, 3.76, 20.51], [1.24, 0.28, 20.88], [1.24, 3.76, 20.88], [2.76, 6.06, 21.81], [5.59, 2.02, 22.15], [2.86, 4.03, 22.11], [2.86, 0.01, 22.11], [0.11, 6.06, 22.21], [2.92, 2.02, 22.43], [4.43, 7.83, 23.41], [4.43, 4.29, 23.41], [1.58, 7.91, 23.72], [1.58, 4.21, 23.72], [5.42, 2.02, 24.68], [2.98, 6.06, 24.73], [5.72, 4.02, 25.11], [5.72, 0.02, 25.11], [2.83, 2.02, 24.83], [5.5, 6.06, 25.26], [3.93, 0.08, 26.36], [3.93, 3.96, 26.36], [4.71, 2.02, 39.26], [1.85, 4.04, 39.06], [1.85, 2.02, 36.28], [4.72, 4.04, 36.44], [4.71, 2.02, 33.48], [1.86, 4.04, 33.48], [1.9, 2.02, 30.6], [4.77, 4.05, 30.68], [4.72, 2.02, 27.67], [1.79, 3.98, 27.73], [4.71, 6.06, 39.26], [1.85, -0.0, 39.06], [1.85, 6.06, 36.28], [4.72, 0.0, 36.44], [4.71, 6.06, 33.48], [1.86, 0.0, 33.48], [1.9, 6.06, 30.54], [4.77, -0.01, 30.68], [4.69, 6.06, 27.63], [1.79, 0.06, 27.74]], "largest_force_eV_per_A": 0.007}, "run_times": ["structure search with the learned potential PET-MAD and D3 (90 atoms): 343 s on 16 vCPUs (AMD EPYC).", "r²SCAN+rVV10 potentials and edges of a bulk crystal in our DFT code (20 atoms): 15 s on 16 vCPUs (AMD EPYC).", "HSE06 band edges of a bulk crystal in our DFT code (20 atoms): 12 s on 60 vCPUs (AMD EPYC).", "r²SCAN+rVV10 relaxation of a slab in our DFT code, 5 runs (20 to 90 atoms): 13 to 521 s each on 16 vCPUs (AMD EPYC, Intel Xeon).", "r²SCAN+rVV10 single point of a slab in our DFT code, 5 runs (20 to 90 atoms): 20 to 189 s each on 16 vCPUs (AMD EPYC)."]}